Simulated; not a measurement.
{"formula": "Zr3Mn2Pt", "space_group": "P4/mmm", "property": "Bader charges", "method": {"name": "r²SCAN, with Bader's analysis of the density", "program": "our DFT code", "known_error": "In our tests on over 100 crystals, our DFT code's and VASP's mean charges of an element differed by 0.01 e in the median, and by about 0.3 e at most, in perchlorates, where our DFT code's match a calculation with all the electrons."}, "notes": ["Sites are numbered by element in the order of the structure's list, and are given only where an element's atoms differ by 0.05 e or more.", "A Bader charge is not an oxidation state: in a salt it's usually smaller, and in an alloy it also counts how the atoms share the space.", "Our own script averages the atoms' charges, and gives any maximum of the density on a bond between two like atoms of a non-metal or metalloid to those atoms.", "Electrons between the atoms, as in an electride, count as an atom's unless the density has a maximum there.", "The values leave out spin–orbit coupling.", "The remaining notes are on the crystal's structure and ground state.", "r²SCAN can give a metal moments that are too large, or that the real one lacks, and can choose the wrong order.", "r²SCAN's large moments on Mn made several metals' volumes over 5% too large in our tests."], "values": {"mean_charges_e": {"Zr": 1.18, "Mn": -0.87, "Pt": -1.8}, "charges_of_unlike_sites_e": {"Zr1": 0.97, "Zr2": 1.29}, "mean_basin_volumes_Å3": {"Zr": 16.0, "Mn": 19.8, "Pt": 24.4}}, "structure": {"cell": {"a": 3.304, "c": 10.248}, "sites": [["Zr", "1a", 0, 0, 0], ["Zr", "2g", 0, 0, 0.3352], ["Mn", "2h", 0.5, 0.5, 0.1722], ["Pt", "1d", 0.5, 0.5, 0.5]], "relaxed_in": "r²SCAN", "starting_structure": "a guess, made by putting other elements into a known structure and scaling its cell"}, "ground_state": {"method": "r²SCAN", "program": "our DFT code", "energy_above_hull_meV_per_atom": 133, "magnetic_order": "antiferromagnetic"}, "run_times": {"this_property": ["Our DFT code, r²SCAN single point with Bader charges (12 atoms, 484 k-points, spin-polarised): 41 s on 16 vCPUs (AMD EPYC)."]}}